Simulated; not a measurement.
{"material": "amorphous As₂₂S₆₃.₂Te₁₄.₈", "family": "chalcogenide glasses", "design": {"Ge": 0, "As": 22, "Sb": 0, "Si": 0, "Ga": 0, "chalcogens": {"S": 81, "Te": 19}}, "nominal_atomic_percent": {"As": 22, "S": 63.18, "Te": 14.82}, "method": "One small cell of this glass, which a learned potential quenched from the melt. r²SCAN-D3 in the DFT code relaxed the atoms without spin, in a cell whose volume the potential had set, and HSE06 was run on the result. A gap lies between a cell's highest filled and lowest empty levels at Γ. The gap without tail states leaves about four orbitals per hundred atoms out of each band. The formation energy is from the elements' crystals, with no correction. The quench is many orders of magnitude faster than any real melt's, and the glass has no hydrogen or pores, so a deposited film may be denser or lighter. This composition may crystallise or unmix when it is really melted. In tests r²SCAN-D3 lowered the potential's resting cells by 20 to 75 meV/atom, so the potential's structures are approximate.", "check_against_measurements": "None of these values has been checked against measurements.", "atoms_in_the_cell": {"As": 18, "S": 51, "Te": 12}, "shows_crystalline_order": false, "formation_energy_ev_per_atom": 0.023, "r2scan_gap_ev": 1.138, "r2scan_gap_without_tail_states_ev": 1.604, "hse06_gap_ev": 1.665, "hse06_gap_without_tail_states_ev": 2.16, "relaxation": {"converged": true, "steps": 33, "energy_change_ev": -3.295, "largest_force_left_ev_per_angstrom": 0.065}, "structure_from_the_learned_potential": {"cubic_cell_side_angstrom": 13.172, "positions_angstrom": {"As": [[3.278, 5.412, 3.131], [4.772, 11.203, 2.9], [7.024, 6.349, 5.864], [2.155, 9.96, 11.186], [9.786, 0.338, 11.775], [12.587, 5.31, 9.576], [7.811, 10.632, 10.629], [3.503, 8.232, 8.842], [2.673, 5.013, 12.911], [12.132, 2.932, 12.055], [8.051, 0.92, 7.381], [5.851, 11.965, 8.1], [1.207, 11.259, 6.83], [8.7, 3.483, 4.973], [5.491, 9.551, 5.516], [8.42, 12.768, 2.236], [1.674, 1.301, 5.672], [11.667, 2.446, 5.977]], "S": [[2.183, 3.999, 1.696], [6.71, 10.453, 3.823], [12.991, 11.994, 5.094], [9.776, 11.783, 10.335], [10.603, 4.677, 1.959], [12.135, 3.801, 2.983], [3.106, 7.914, 11.051], [11.976, 4.489, 4.924], [3.295, 1.086, 3.032], [11.73, 1.071, 10.852], [9.183, 8.463, 7.83], [9.455, 8.085, 1.316], [12.882, 11.949, 8.393], [8.495, 7.367, 12.851], [3.77, 10.758, 12.606], [5.315, 7.407, 4.79], [12.653, 8.547, 10.008], [5.965, 4.626, 0.974], [4.655, 6.057, 0.379], [8.765, 6.998, 4.536], [0.909, 6.205, 8.103], [2.377, 4.787, 5.112], [7.652, 10.602, 12.939], [5.805, 4.299, 8.761], [7.965, 11.815, 7.233], [9.592, 8.123, 11.289], [3.564, 3.196, 11.852], [3.51, 12.784, 12.495], [1.751, 7.076, 3.2], [6.283, 12.27, 10.31], [4.969, 0.178, 3.708], [5.759, 8.035, 8.866], [8.052, 1.308, 5.151], [7.246, 12.566, 0.219], [10.411, 4.333, 11.362], [6.641, 4.416, 4.755], [2.687, 12.981, 7.008], [9.264, 1.655, 1.902], [10.433, 11.755, 1.759], [1.577, 13.127, 13.074], [3.095, 10.473, 9.141], [8.417, 1.824, 10.681], [8.688, 3.408, 11.957], [3.551, 10.313, 4.589], [5.783, 1.027, 7.625], [10.644, 3.247, 7.846], [8.838, 4.044, 7.227], [0.584, 3.671, 10.59], [13.132, 8.036, 8.069], [12.941, 6.889, 11.18], [0.4, 2.347, 7.217]], "Te": [[13.125, 9.905, 1.449], [9.27, 6.586, 9.394], [3.429, 3.775, 8.625], [11.151, 12.154, 6.702], [11.546, 6.907, 1.452], [1.396, 12.341, 2.205], [3.793, 3.004, 5.914], [11.564, 0.733, 2.047], [10.544, 7.545, 6.072], [5.263, 2.438, 0.17], [2.254, 8.364, 1.224], [5.963, 6.093, 10.336]]}}, "structure_relaxed_by_dft": {"cubic_cell_side_angstrom": 13.172, "positions_angstrom": {"As": [[3.108, 5.235, 2.986], [4.183, 11.083, 2.937], [6.955, 6.277, 5.885], [2.257, 10.374, 11.147], [9.795, 0.6, 11.795], [13.122, 4.925, 9.215], [8.002, 10.667, 10.675], [3.421, 8.24, 9.128], [3.311, 5.013, 12.661], [12.198, 3.014, 12.096], [7.855, 0.865, 7.338], [6.101, 11.603, 7.969], [1.117, 10.996, 7.269], [8.673, 3.416, 4.981], [5.731, 9.246, 5.016], [8.215, 12.752, 2.169], [1.19, 0.785, 5.595], [11.632, 2.61, 5.913]], "S": [[1.942, 4.46, 1.198], [6.01, 9.723, 2.807], [12.658, 11.882, 5.775], [9.984, 11.818, 10.59], [10.308, 4.989, 2.304], [11.979, 4.249, 3.207], [3.183, 8.332, 11.402], [11.935, 4.773, 5.222], [3.816, 1.206, 2.949], [11.724, 1.244, 10.777], [8.756, 8.634, 7.759], [9.444, 8.44, 1.055], [0.054, 11.876, 9.083], [8.866, 7.588, 12.493], [3.805, 11.161, 12.599], [4.964, 7.104, 5.192], [0.103, 8.244, 9.356], [6.516, 5.524, 1.008], [4.749, 6.509, 0.651], [8.151, 7.517, 4.376], [1.598, 5.691, 7.784], [1.956, 4.011, 4.556], [7.423, 10.671, 12.872], [5.528, 4.141, 8.422], [8.101, 11.818, 6.856], [10.318, 8.222, 11.05], [4.7, 3.231, 12.616], [3.288, 13.147, 12.93], [1.78, 7.073, 3.546], [6.623, 12.331, 10.074], [5.225, 13.029, 3.6], [5.683, 7.939, 9.024], [8.143, 1.237, 5.148], [6.988, 12.622, 0.185], [10.653, 4.544, 11.312], [6.619, 4.32, 4.739], [2.527, 12.737, 6.876], [8.86, 1.74, 2.018], [10.254, 11.94, 1.457], [1.29, 0.091, 0.078], [3.285, 10.556, 9.082], [8.36, 2.089, 10.729], [8.977, 3.549, 12.031], [3.609, 10.08, 4.91], [5.562, 0.548, 7.433], [10.463, 2.911, 7.83], [8.817, 4.005, 7.22], [0.856, 3.582, 10.872], [0.198, 7.23, 7.495], [0.279, 6.653, 10.664], [0.191, 2.023, 7.223]], "Te": [[13.149, 9.772, 1.072], [9.659, 6.857, 9.218], [3.26, 3.23, 8.289], [11.137, 11.895, 7.8], [11.359, 7.245, 1.996], [0.673, 12.245, 2.234], [3.551, 2.426, 5.435], [11.285, 0.843, 2.224], [9.966, 8.458, 5.714], [5.609, 3.346, 1.691], [2.293, 8.391, 1.603], [5.648, 5.794, 10.135]]}}, "run_times": ["a learned potential's quench at 0.5 K/ps in LAMMPS, 4 melts to a run, 4 runs (399 to 401 atoms): 7,306 to 7,444 s each on 4 vCPUs (AMD EPYC).", "a learned potential's quench of 6 small cells in LAMMPS (81 atoms): 334 s on 4 vCPUs (AMD EPYC).", "r²SCAN-D3 relaxation, 6 runs (81 to 82 atoms): 186 to 415 s each on 16 vCPUs (AMD EPYC).", "r²SCAN-D3 single point, 6 runs (81 to 82 atoms): 7 to 31 s each on 16 vCPUs (AMD EPYC, Intel Xeon).", "HSE06 single point, 6 runs (81 to 82 atoms): 17 to 54 s each on 16 vCPUs (AMD EPYC, Intel Xeon)."]}